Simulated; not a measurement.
{"subject": "Segregation of B to the Σ9 (221)[1-10] symmetric tilt boundary of Ir (fcc)", "series": ["Guests at the Σ9 (221)[1-10] symmetric tilt boundary of Ir (fcc), in which the guest changes", "B at the grain boundaries of Ir (fcc), in which the boundary changes", "B at the Σ9 (221)[1-10] symmetric tilt boundary of fcc metals, in which the host changes"], "method": "Plane-wave PAW r²SCAN, at a cutoff of 570 eV, with no spin–orbit coupling, zero-point energy or entropy. The periodic cell has 152 sites and one guest for every 0.89 nm² of the boundary, 9.8 Å from its images. Its size is fixed, and its second boundary, whose atoms are held, is 12.5 Å away. The learned potential PET-MAD proposed forms at the boundary from 56 starts. r²SCAN relaxed 6 of those forms, mostly the likeliest to be lowest. The perfect crystal, in a cell of 108 sites, was searched likewise. The starts had the guest both on sites and in holes, and an atom that it replaces goes to the perfect crystal. A guest beside a vacancy wasn't tried, and a large one may lie lower there. Relaxations ran to 0.015 eV/Å, looser than the program's default, on 4 k-points with a Gaussian smearing of 0.25 eV. Each energy is a single point on 28 k-points, at a smearing of 0.15 eV, with a search for lower electronic states, extrapolated to no smearing. In those the program solves a few k-points and interpolates to the rest, which isn't its default, and the search's trials take a coarser mesh. The other cells' meshes are about as dense. The other methods are such single points on r²SCAN's lowest structures, scaled to their own volume of Ir: PBEsol (330 eV, lengths × 0.9959) and RPBE (330 eV, lengths × 1.011). Neighbours are an element's atoms up to 1.25 times as far as its nearest. A segregation energy is a form's energy less that of the guest's lowest form in the perfect crystal, so a negative one means that the boundary binds it. Whether the guest would dissolve or precipitate isn't tested.", "known_errors": "In our tests on 14 cases in metals, twice the area moved the lowest segregation energy by 0.04 eV on average (6% of the mean size, and at most 0.20 eV), and the change in the work of separation by 0.05 eV on average (5% of the mean size, and at most 0.39 eV). Harder searches on other potentials found a form over 0.05 eV lower, in the bulk or at the boundary, in none of 40 random cases, and on the faces in 1 of 40.", "lab_check": "This sort missed its lab check, of segregation energies in metals. Differences between guests' enthalpies in one metal were off by 0.43 eV, or 139% of their measured size. The median of three of our higher-energy boundaries stood for a polycrystal. Ours is the lowest site's energy at 0 K, while a measurement is made hot, and averages over many sites.", "clean_boundary": {"method": "r²SCAN", "crystal": "fcc", "sigma": 9, "disorientation_deg": 38.94, "energy_J_m2": 1.286, "excess_volume_A": 0.3, "work_of_separation_J_m2": 4.45, "roomiest_hole_radius_A": 2.12, "roomiest_hole_radius_in_the_bulk_A": 1.92, "repeat_in_coincidence_cells": 1, "found_by": "A search of 1,811 trials on interatomic potentials, ranked by the learned PET-MAD, varied the grains' slide, the boundary's number of atoms and its repeat, at the crystal's composition. r²SCAN relaxed the lowest candidates, and this is the lowest of those that ended soundly, or the simplest that ties with it."}, "in_the_perfect_crystal": [{"form": "interstitial", "r²SCAN": {"nearest_site_of_the_clean_cell_A": 1.92, "guest_to_neighbours_A": {"Ir": [2.05, 2.05, 2.05, 2.05, 2.05, 2.05]}, "guest_Voronoi_volume_A3": 8.6, "largest_move_of_the_host_A": 0.13, "guest_Bader_charge_e": 0.39}}, {"form": "in place of Ir", "r²SCAN": {"site_without_the_guest": {"neighbours": "12 Ir at a mean 2.72 Å", "Voronoi_volume_A3": 14.2}, "guest_off_that_site_A": 1.4, "guest_to_neighbours_A": {"Ir": [2.04, 2.04, 2.04, 2.04, 2.45]}, "guest_Voronoi_volume_A3": 12.5, "largest_move_of_the_host_A": 0.07, "guest_Bader_charge_e": 0.48, "above_the_lowest_eV": 0.61}}], "at_the_boundary": [{"form": "interstitial, 0.5 Å from the plane", "such_places_per_nm2": 9.02, "r²SCAN": {"nearest_site_of_the_clean_cell_A": 2.1, "guest_to_neighbours_A": {"Ir": [2.09, 2.16, 2.16, 2.21, 2.39, 2.4, 2.61]}, "guest_Voronoi_volume_A3": 10.7, "largest_move_of_the_host_A": 0.07, "guest_Bader_charge_e": 0.34, "segregation_energy_eV": -1.74}}, {"form": "interstitial, 0.9 Å from the plane", "such_places_per_nm2": 9.02, "r²SCAN": {"nearest_site_of_the_clean_cell_A": 1.92, "guest_to_neighbours_A": {"Ir": [2.03, 2.07, 2.07, 2.16, 2.16]}, "guest_Voronoi_volume_A3": 11.4, "largest_move_of_the_host_A": 0.13, "guest_Bader_charge_e": 0.47, "segregation_energy_eV": -1.63}}, {"form": "interstitial, 2.3 Å from the plane", "such_places_per_nm2": 9.02, "r²SCAN": {"nearest_site_of_the_clean_cell_A": 1.82, "guest_to_neighbours_A": {"Ir": [2.06, 2.07, 2.08, 2.09, 2.09, 2.09]}, "guest_Voronoi_volume_A3": 9.0, "largest_move_of_the_host_A": 0.3, "guest_Bader_charge_e": 0.41, "segregation_energy_eV": -0.38}}, {"form": "in place of Ir, on the plane", "such_places_per_nm2": 9.02, "r²SCAN": {"site_without_the_guest": {"neighbours": "10 Ir at a mean 2.67 Å", "Voronoi_volume_A3": 14.9}, "guest_off_that_site_A": 0.82, "guest_to_neighbours_A": {"Ir": [2.12, 2.16, 2.16, 2.18, 2.18]}, "guest_Voronoi_volume_A3": 11.7, "largest_move_of_the_host_A": 1.21, "guest_Bader_charge_e": 0.38, "segregation_energy_eV": -0.35}}, {"form": "interstitial, 3.6 Å from the plane", "such_places_per_nm2": 9.02, "r²SCAN": {"nearest_site_of_the_clean_cell_A": 1.88, "guest_to_neighbours_A": {"Ir": [2.04, 2.04, 2.06, 2.06, 2.08, 2.09]}, "guest_Voronoi_volume_A3": 8.8, "largest_move_of_the_host_A": 0.2, "guest_Bader_charge_e": 0.4, "segregation_energy_eV": -0.17}}, {"form": "off its site, 0.9 Å from the plane, with one Ir site left empty 2.1 Å away", "such_places_per_nm2": 9.02, "r²SCAN": {"site_without_the_guest": {"neighbours": "11 Ir at a mean 2.71 Å", "Voronoi_volume_A3": 15.1}, "guest_off_that_site_A": 2.08, "guest_to_neighbours_A": {"Ir": [2.01, 2.04, 2.09, 2.13]}, "guest_Voronoi_volume_A3": 14.2, "largest_move_of_the_host_A": 0.11, "guest_Bader_charge_e": 0.52, "segregation_energy_eV": -0.1}}], "lowest_form": {"segregation_energy_eV": {"r²SCAN": -1.74, "PBEsol": -1.9, "RPBE": -1.55}, "agreement": "The methods agree on the sign. In r²SCAN, PBEsol and RPBE the boundary binds the guest. They span 0.35 eV, or 18% of the largest."}, "cohesion": {"method": "The cell is parted at the weakest cut that was found for the clean boundary (others may be as weak) by 13 Å of vacuum, with a dipole correction, and relaxed. The change in the work of separation is the guest's energy on the faces less that in its lowest form at the boundary (Rice and Wang's measure), so a positive one strengthens it and a negative one embrittles it. This is ideal brittle parting, with no plasticity, and it matters only as far as the guest gathers there. r²SCAN relaxed 3 of the potential's forms on the faces.", "lab_check": "This sort passed its lab check, of the sign of a guest's effect on cohesion in metals. Most of those measurements are loose, and the size of the change is unchecked.", "with_the_guest_in_its_lowest_form_on_or_just_under_either_face": {"form": "added, 0.2 Å beneath the outermost plane of a face", "r²SCAN": {"guest_to_neighbours_A": {"Ir": [2.0, 2.01, 2.19, 2.2]}, "largest_move_of_the_host_A": 0.12, "guest_Bader_charge_e": 0.39, "change_in_work_function_eV": 0.08, "segregation_energy_eV": -1.74}, "change_in_work_of_separation_eV_per_guest": {"r²SCAN": 0.0, "PBEsol": 0.17, "RPBE": 0.09}, "at_this_coverage": {"r²SCAN": {"J_m2": 0.0, "percent_of_the_clean_work": 0.0}}, "agreement": "In PBEsol and RPBE it raises the work of separation of the boundary. In r²SCAN the value is within 0.05 eV of zero. They span 0.17 eV, or 100% of the largest."}, "with_the_guest_left_where_that_cut_finds_it": "the same form"}, "structure": {"about": "The lowest form at the boundary, relaxed in r²SCAN, in Å, from the guest outwards. The boundary is normal to z.", "cell": [[5.438, 8.156, 0.0], [-5.438, 8.156, 0.0], [0.0, 0.0, 24.958]], "atoms": "B 0.00 0.00 0.00; Ir 0.01 -0.78 -1.94; Ir -1.38 -0.30 1.63; Ir 1.39 -0.30 1.63; Ir 0.01 1.97 1.01; Ir -1.37 1.47 -1.29; Ir 1.38 1.47 -1.29; Ir -1.37 -2.22 -0.10; Ir 1.38 -2.22 -0.10; Ir 0.00 -2.62 2.19; Ir -2.73 -0.78 -1.97; Ir 2.74 -0.78 -1.97; Ir -2.73 1.92 1.01; Ir 2.74 1.92 1.01; Ir 0.00 1.06 3.54; Ir 0.00 3.81 -0.73; Ir -1.35 0.58 -3.87; Ir 1.36 0.58 -3.87; Ir -1.35 -3.04 -2.63; Ir 1.36 -3.04 -2.63; Ir 0.01 2.85 -3.24; Ir -2.71 -2.60 2.19; Ir 2.72 -2.60 2.19; Ir -4.07 -0.28 1.62; Ir 4.08 -0.28 1.62; Ir 0.00 -4.38 -0.74; Ir -4.07 1.45 -1.27; Ir 4.08 1.45 -1.27; Ir -1.35 -1.22 4.15; Ir 1.36 -1.22 4.15; Ir -2.71 1.06 3.52; Ir 2.72 1.06 3.52; Ir -1.36 3.32 2.86; Ir 1.37 3.32 2.86; Ir -2.71 3.78 -0.74; Ir 2.72 3.78 -0.74; Ir 0.00 -1.70 -4.57; Ir -2.72 2.84 -3.25; Ir 2.73 2.84 -3.25; Ir -2.71 -1.68 -4.54; Ir 2.72 -1.68 -4.54; Ir -4.07 0.59 -3.86; Ir 4.08 0.59 -3.86; Ir -1.36 -4.84 2.86; Ir 1.36 -4.84 2.86; Ir 0.00 -3.48 4.76; Ir -1.36 5.12 -2.62; Ir 1.36 5.12 -2.61; Ir -4.07 -1.22 4.14; Ir 4.08 -1.22 4.14; Ir 0.00 5.55 2.18; Ir 0.00 0.12 6.06; Ir -1.36 2.41 5.43; Ir 1.37 2.41 5.43; Ir 0.00 1.95 -5.80; Ir -1.36 5.97 -0.09; Ir 1.37 5.96 -0.09; Ir 0.00 -5.32 -3.24; Ir 0.01 -6.25 1.00; Ir -2.71 -3.48 4.77; Ir 2.72 -3.48 4.76; Ir -1.35 -0.30 -6.43; Ir 1.36 -0.30 -6.43; Ir -2.72 0.13 6.06; Ir 2.72 0.13 6.06; Ir -1.35 -3.96 -5.17; Ir 1.36 -3.96 -5.17; Ir 0.00 4.68 4.76; Ir -2.71 1.94 -5.80; Ir 2.72 1.94 -5.80; Ir -1.36 4.19 -5.16; Ir 1.36 4.19 -5.16; Ir -1.36 -2.12 6.70; Ir 1.36 -2.12 6.70; Ir 0.00 -2.59 -7.08; Ir -4.07 -0.30 -6.43; Ir 4.08 -0.30 -6.43; Ir 0.00 7.38 -1.95; Ir 0.01 6.48 -4.53; Ir 0.00 -7.10 3.51; Ir -2.72 -2.58 -7.06; Ir 2.72 -2.58 -7.06; Ir -1.35 -5.74 5.44; Ir 1.36 -5.74 5.44; Ir -1.36 1.51 7.96; Ir 1.36 1.51 7.96; Ir 0.00 3.79 7.33; Ir 0.00 1.05 -8.36; Ir 0.00 -6.21 -5.80; Ir -1.35 3.31 -7.73; Ir 1.36 3.31 -7.73; Ir 0.00 -4.37 7.33; Ir 0.00 -0.76 8.63; Ir -2.71 3.79 7.33; Ir 2.72 3.79 7.33; Ir -2.71 1.05 -8.36; Ir 2.72 1.05 -8.36; Ir 0.00 5.57 -7.06; Ir -4.07 1.50 7.96; Ir 4.08 1.50 7.96; Ir -2.72 -0.76 8.63; Ir 2.72 -0.76 8.63; Ir -1.36 6.04 6.70; Ir 1.36 6.04 6.69; Ir -1.36 -1.22 -8.98; Ir 1.36 -1.22 -8.98; Ir -1.36 -4.85 -7.73; Ir 1.37 -4.85 -7.73; Ir -1.36 -3.02 9.26; Ir 1.36 -3.02 9.26; Ir -4.07 -1.22 -8.98; Ir 4.08 -1.22 -8.98; Ir 0.00 -8.03 6.06; Ir 0.00 -3.49 -9.63; Ir 0.00 2.86 9.88; Ir -2.72 -3.49 -9.63; Ir 2.73 -3.49 -9.63; Ir -1.35 0.60 10.53; Ir 1.36 0.60 10.53; Ir -2.72 2.86 9.88; Ir 2.72 2.86 9.88; Ir -1.36 5.14 9.25; Ir 1.36 5.14 9.25; Ir -1.36 2.45 -10.31; Ir 1.36 2.45 -10.31; Ir 0.00 4.67 -9.63; Ir 0.00 0.11 -10.86; Ir 0.00 -7.10 -8.36; Ir -2.71 0.11 -10.86; Ir 2.72 0.11 -10.86; Ir 0.00 -5.29 9.88; Ir -4.07 0.60 10.53; Ir 4.08 0.60 10.53; Ir 0.00 -1.63 11.21; Ir 0.00 7.39 8.63; Ir -2.71 -1.63 11.21; Ir 2.72 -1.63 11.21; Ir -1.36 -2.07 -11.48; Ir 1.36 -2.07 -11.48; Ir -1.36 -5.71 -10.31; Ir 1.36 -5.71 -10.31; Ir -1.36 -3.96 11.76; Ir 1.36 -3.96 11.76; Ir 0.00 2.01 12.38; Ir -1.36 4.19 11.76; Ir 1.36 4.19 11.76; Ir -2.71 2.01 12.38; Ir 2.72 2.01 12.38; Ir 0.00 6.53 11.21; Ir -1.36 6.09 -11.48; Ir 1.36 6.09 -11.48; Ir 0.00 -8.04 -10.86; Ir 0.00 -6.14 12.38"}, "run_times": ["relaxations with the learned potential PET-MAD, which propose the guest's sites, 4 runs (108 to 152 atoms): 107 to 351 s each on 16 vCPUs (AMD EPYC, Intel Xeon).", "r²SCAN relaxation, 3 runs (108 to 109 atoms): 135 to 345 s each on 8 vCPUs (AMD EPYC).", "r²SCAN single point, with a search for lower electronic states, in the DFT code, 10 runs (108 to 153 atoms): 302 to 4,562 s each on 16 vCPUs (AMD EPYC, Intel Xeon).", "PBEsol stresses of the perfect crystal, for its lattice, in the DFT code (1 atoms): 5 s on 16 vCPUs (AMD EPYC).", "PBEsol single point, with a search for lower electronic states, in the DFT code, 2 runs (108 to 109 atoms): 139 to 196 s each on 8 vCPUs (AMD EPYC).", "RPBE stresses of the perfect crystal, for its lattice, in the DFT code (1 atoms): 5 s on 16 vCPUs (AMD EPYC).", "RPBE single point, with a search for lower electronic states, in the DFT code, 2 runs (108 to 109 atoms): 145 to 190 s each on 8 vCPUs (AMD EPYC).", "r²SCAN relaxation, 2 runs (152 atoms): 17 to 19 s each on one H200.", "r²SCAN relaxation, 12 runs (152 to 153 atoms): 175 to 2,378 s each on 16 vCPUs (AMD EPYC, Intel Xeon, Intel Xeon 6975P-C).", "PBEsol single point, with a search for lower electronic states, in the DFT code, 2 runs (153 atoms): 728 to 807 s each on 16 vCPUs (Intel Xeon).", "PBEsol single point, with a search for lower electronic states, in the DFT code, 2 runs (152 atoms): 29 to 31 s each on one H200.", "RPBE single point, with a search for lower electronic states, in the DFT code, 2 runs (153 atoms): 1,165 to 1,382 s each on 16 vCPUs (Intel Xeon).", "RPBE single point, with a search for lower electronic states, in the DFT code, 2 runs (152 atoms): 24 to 31 s each on one H200.", "r²SCAN single point, with a search for lower electronic states, in the DFT code (152 atoms): 83 s on one H200.", "r²SCAN single point, with a search for lower electronic states, in the DFT code (153 atoms): 1,582 s on 32 vCPUs (Intel Xeon)."]}